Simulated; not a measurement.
{"series": "Wet etching by water, helped by NH₃, with 3 further water molecules: Si(OH)₃ bound to another Si through O", "what_changes": "the group that leaves", "about": "These values are gathered from the members' own records, and the series may have further members that aren't given here. A pair of members is compared in the methods that have both. The methods disagree on it if two put it in opposite orders, each by more than any stated margin, and it's otherwise too close to tell if one is within that margin. Signs are counted likewise. A percentage is null where the mean size is within the margin. Agreement between methods doesn't show that they're right.", "quantities": [{"quantity": "the free-energy barrier at 25 °C, in kJ/mol, as the largest rise from the separate reactants, their complex or an intermediate", "methods_and_checks": ["Each cluster is a free molecule, whose name gives the bond that breaks after a dash, or as atoms 1 and 2 of its SMILES, and one step's rate isn't a film's etch rate. The functionals' values are def2-TZVPD single points by PySCF 2.15.1, in SMD water unless another continuum is named, on B3LYP-D4's structures, which a learned potential proposed, and with B3LYP-D4's vibrations. Any CCSD(T) is Psi4 1.11's DLPNO, with MP2's correction to the basis limit and ωB97M-V's solvation. The separate reactants are the cluster alone, and the etchant with its waters, each at 1 mol/L but for water, which is pure. Every method's barrier is along the path whose top is the lowest found by ωB97M-V, though it may start from a minimum beside that path, and every method's highest free energy is on that same path, which needn't be the lowest by the other methods. These calculations missed their check against measurements. ωB97M-V's barriers are 13 kJ/mol (17%) off on average for molecules in water, and order 49 of 53 clearly different pairs rightly, but its differences are about as far off as the measured ones are large. Against films' etch rates it's 27 kJ/mol (30%) off for Si, Ge and their compounds, and 44 (54%) too low for metals' oxides. It orders only 24 of 35 clear pairs of films rightly, and wrongly makes nitride faster than silica in dilute HF, and Ge slower than Si in H₂O₂.", "Water's own path also runs in such a bath, so a barrier above water's doesn't mean that this etchant slows the step."], "members": [{"member": "Si(OH)₃–OSiH₃", "note": "Associative.", "ωB97M-V": 62.6, "PBE0-D3(BJ)": 59.0, "r²SCAN-D4": 53.2, "LC-ωPBE-D3(BJ)": 64.7, "ωB97M-V in C-PCM": 68.3}, {"member": "Si(OH)₃–OSi(OH)₃", "note": "Associative.", "ωB97M-V": 53.9, "PBE0-D3(BJ)": 61.0, "r²SCAN-D4": 60.7, "LC-ωPBE-D3(BJ)": 56.8, "ωB97M-V in C-PCM": 55.7}], "agreement": {"margin": 4.0, "all methods": {"on_each_member's_sign": {"agree": 2, "disagree": 0}, "on_each_pair's_order": {"agree": 0, "disagree": 1}}, "PBE0-D3(BJ) against ωB97M-V": {"on_each_member's_sign": {"agree": 2, "disagree": 0}, "on_each_pair's_order": {"agree": 0, "disagree": 0, "too_close_to_tell": 1}, "mean_difference": 1.75, "mean_absolute_difference_as_percent_of_the_mean_size": 9.2, "mean_absolute_difference_in_changes_between_members_as_percent_of_their_mean_size": 123.0}, "r²SCAN-D4 against ωB97M-V": {"on_each_member's_sign": {"agree": 2, "disagree": 0}, "on_each_pair's_order": {"agree": 0, "disagree": 1}, "mean_difference": -1.3, "mean_absolute_difference_as_percent_of_the_mean_size": 13.9, "mean_absolute_difference_in_changes_between_members_as_percent_of_their_mean_size": 186.2}, "LC-ωPBE-D3(BJ) against ωB97M-V": {"on_each_member's_sign": {"agree": 2, "disagree": 0}, "on_each_pair's_order": {"agree": 1, "disagree": 0}, "mean_difference": 2.5, "mean_absolute_difference_as_percent_of_the_mean_size": 4.3, "mean_absolute_difference_in_changes_between_members_as_percent_of_their_mean_size": 9.2}, "ωB97M-V in C-PCM against ωB97M-V": {"on_each_member's_sign": {"agree": 2, "disagree": 0}, "on_each_pair's_order": {"agree": 1, "disagree": 0}, "mean_difference": 3.75, "mean_absolute_difference_as_percent_of_the_mean_size": 6.4, "mean_absolute_difference_in_changes_between_members_as_percent_of_their_mean_size": 44.8}}}, {"quantity": "the path's highest free energy above the separate reactants at 25 °C, in kJ/mol", "methods_and_checks": ["Each cluster is a free molecule, whose name gives the bond that breaks after a dash, or as atoms 1 and 2 of its SMILES, and one step's rate isn't a film's etch rate. The functionals' values are def2-TZVPD single points by PySCF 2.15.1, in SMD water unless another continuum is named, on B3LYP-D4's structures, which a learned potential proposed, and with B3LYP-D4's vibrations. Any CCSD(T) is Psi4 1.11's DLPNO, with MP2's correction to the basis limit and ωB97M-V's solvation. The separate reactants are the cluster alone, and the etchant with its waters, each at 1 mol/L but for water, which is pure. Every method's barrier is along the path whose top is the lowest found by ωB97M-V, though it may start from a minimum beside that path, and every method's highest free energy is on that same path, which needn't be the lowest by the other methods. These calculations missed their check against measurements. ωB97M-V's barriers are 13 kJ/mol (17%) off on average for molecules in water, and order 49 of 53 clearly different pairs rightly, but its differences are about as far off as the measured ones are large. Against films' etch rates it's 27 kJ/mol (30%) off for Si, Ge and their compounds, and 44 (54%) too low for metals' oxides. It orders only 24 of 35 clear pairs of films rightly, and wrongly makes nitride faster than silica in dilute HF, and Ge slower than Si in H₂O₂.", "Water's own path also runs in such a bath, so a barrier above water's doesn't mean that this etchant slows the step."], "members": [{"member": "Si(OH)₃–OSiH₃", "ωB97M-V": 62.6, "PBE0-D3(BJ)": 59.0, "r²SCAN-D4": 53.2, "LC-ωPBE-D3(BJ)": 64.7, "ωB97M-V in C-PCM": 68.3}, {"member": "Si(OH)₃–OSi(OH)₃", "ωB97M-V": 53.9, "PBE0-D3(BJ)": 50.7, "r²SCAN-D4": 44.5, "LC-ωPBE-D3(BJ)": 55.6, "ωB97M-V in C-PCM": 55.7}], "agreement": {"margin": 4.0, "all methods": {"on_each_member's_sign": {"agree": 2, "disagree": 0}, "on_each_pair's_order": {"agree": 1, "disagree": 0}}, "PBE0-D3(BJ) against ωB97M-V": {"on_each_member's_sign": {"agree": 2, "disagree": 0}, "on_each_pair's_order": {"agree": 1, "disagree": 0}, "mean_difference": -3.4, "mean_absolute_difference_as_percent_of_the_mean_size": 5.8, "mean_absolute_difference_in_changes_between_members_as_percent_of_their_mean_size": 4.6}, "r²SCAN-D4 against ωB97M-V": {"on_each_member's_sign": {"agree": 2, "disagree": 0}, "on_each_pair's_order": {"agree": 1, "disagree": 0}, "mean_difference": -9.4, "mean_absolute_difference_as_percent_of_the_mean_size": 16.1, "mean_absolute_difference_in_changes_between_members_as_percent_of_their_mean_size": 0.0}, "LC-ωPBE-D3(BJ) against ωB97M-V": {"on_each_member's_sign": {"agree": 2, "disagree": 0}, "on_each_pair's_order": {"agree": 1, "disagree": 0}, "mean_difference": 1.9, "mean_absolute_difference_as_percent_of_the_mean_size": 3.3, "mean_absolute_difference_in_changes_between_members_as_percent_of_their_mean_size": 4.6}, "ωB97M-V in C-PCM against ωB97M-V": {"on_each_member's_sign": {"agree": 2, "disagree": 0}, "on_each_pair's_order": {"agree": 1, "disagree": 0}, "mean_difference": 3.75, "mean_absolute_difference_as_percent_of_the_mean_size": 6.4, "mean_absolute_difference_in_changes_between_members_as_percent_of_their_mean_size": 44.8}}}]}